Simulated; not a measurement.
{"subject": "Segregation of Cu to the Σ5 (310)[001] symmetric tilt boundary of Ta (bcc)", "series": ["Guests at the Σ5 (310)[001] symmetric tilt boundary of Ta (bcc), in which the guest changes", "Cu at the grain boundaries of Ta (bcc), in which the boundary changes", "Cu at the Σ5 (310)[001] symmetric tilt boundary of bcc metals, in which the host changes"], "method": "Plane-wave PAW r²SCAN, at a cutoff of 450 eV, with no spin–orbit coupling, zero-point energy or entropy. The periodic cell has 152 sites and one guest for every 1.04 nm² of the boundary, 9.9 Å from its images. Its size is fixed, and its second boundary, whose atoms are held, is 13.5 Å away. The learned potential PET-MAD proposed forms at the boundary from 25 starts. r²SCAN relaxed 8 of those forms, mostly the likeliest to be lowest. The perfect crystal, in a cell of 128 sites, was searched likewise. The starts had the guest both on sites and in holes, and an atom that it replaces goes to the perfect crystal. A guest beside a vacancy wasn't tried, and a large one may lie lower there. Relaxations ran to 0.015 eV/Å, looser than the program's default, on 4 k-points with a Gaussian smearing of 0.25 eV. Each energy is a single point on 21 k-points, at a smearing of 0.15 eV, with a search for lower electronic states, extrapolated to no smearing. In those the program solves a few k-points and interpolates to the rest, which isn't its default, and the search's trials take a coarser mesh. The other cells' meshes are about as dense. The other methods are such single points on r²SCAN's lowest structures, scaled to their own volume of Ta: PBEsol (360 eV, lengths × 0.9924) and RPBE (360 eV, lengths × 1.0104). Neighbours are an element's atoms up to 1.25 times as far as its nearest. A segregation energy is a form's energy less that of the guest's lowest form in the perfect crystal, so a negative one means that the boundary binds it. Whether the guest would dissolve or precipitate isn't tested.", "known_errors": "In our tests on 14 cases in metals, twice the area moved the lowest segregation energy by 0.04 eV on average (6% of the mean size, and at most 0.20 eV), and the change in the work of separation by 0.05 eV on average (5% of the mean size, and at most 0.39 eV). Harder searches on other potentials found a form over 0.05 eV lower, in the bulk or at the boundary, in none of 40 random cases, and on the faces in 1 of 40.", "lab_check": "This sort missed its lab check, of segregation energies in metals. Differences between guests' enthalpies in one metal were off by 0.43 eV, or 139% of their measured size. The median of three of our higher-energy boundaries stood for a polycrystal. Ours is the lowest site's energy at 0 K, while a measurement is made hot, and averages over many sites.", "clean_boundary": {"method": "r²SCAN", "crystal": "bcc", "sigma": 5, "disorientation_deg": 36.87, "energy_J_m2": 1.425, "excess_volume_A": 0.3, "work_of_separation_J_m2": 4.27, "roomiest_hole_radius_A": 2.14, "roomiest_hole_radius_in_the_bulk_A": 1.85, "repeat_in_coincidence_cells": 3, "found_by": "A search of 6,943 trials on interatomic potentials, ranked by the learned PET-MAD, varied the grains' slide, the boundary's number of atoms and its repeat, at the crystal's composition. r²SCAN relaxed the lowest candidates, and this is the lowest of those that ended soundly, or the simplest that ties with it. Another form lies within 3% of its energy."}, "in_the_perfect_crystal": [{"form": "in place of Ta", "r²SCAN": {"site_without_the_guest": {"neighbours": "14 Ta at a mean 3.05 Å", "Voronoi_volume_A3": 18.0}, "guest_to_neighbours_A": {"Ta": [2.84, 2.84, 2.84, 2.84, 2.84, 2.84, 2.84, 2.84, 3.32, 3.32, 3.32, 3.32, 3.32, 3.32]}, "guest_Voronoi_volume_A3": 17.8, "largest_move_of_the_host_A": 0.02, "guest_Bader_charge_e": -0.8}}], "at_the_boundary": [{"form": "in place of Ta, 0.8 Å from the plane", "such_places_per_nm2": 3.86, "r²SCAN": {"site_without_the_guest": {"neighbours": "12 Ta at a mean 2.96 Å", "Voronoi_volume_A3": 18.0}, "guest_to_neighbours_A": {"Ta": [2.59, 2.64, 2.65, 2.74, 2.77, 2.79, 2.81, 2.95, 2.98]}, "guest_Voronoi_volume_A3": 16.7, "largest_move_of_the_host_A": 0.46, "guest_Bader_charge_e": -0.93, "segregation_energy_eV": -0.81}}, {"form": "interstitial, 0.6 Å from the plane", "such_places_per_nm2": 3.86, "r²SCAN": {"nearest_site_of_the_clean_cell_A": 1.8, "guest_to_neighbours_A": {"Ta": [2.43, 2.43, 2.53, 2.62, 2.69, 2.75, 2.79, 2.79]}, "guest_Voronoi_volume_A3": 14.7, "largest_move_of_the_host_A": 0.74, "guest_Bader_charge_e": -1.26, "segregation_energy_eV": -0.69}}, {"form": "in place of Ta, 3.3 Å from the plane", "such_places_per_nm2": 3.86, "r²SCAN": {"site_without_the_guest": {"neighbours": "11 Ta at a mean 2.94 Å", "Voronoi_volume_A3": 18.0}, "guest_to_neighbours_A": {"Ta": [2.57, 2.65, 2.67, 2.71, 2.82, 2.92, 2.97, 3.03, 3.06, 3.19]}, "guest_Voronoi_volume_A3": 17.1, "largest_move_of_the_host_A": 0.35, "guest_Bader_charge_e": -0.92, "segregation_energy_eV": -0.69}}, {"form": "in place of Ta, 1.0 Å from the plane", "such_places_per_nm2": 3.86, "r²SCAN": {"site_without_the_guest": {"neighbours": "9 Ta at a mean 2.92 Å", "Voronoi_volume_A3": 19.2}, "guest_off_that_site_A": 0.34, "guest_to_neighbours_A": {"Ta": [2.66, 2.7, 2.72, 2.77, 2.78, 2.88, 2.96, 3.12, 3.25, 3.25, 3.31]}, "guest_Voronoi_volume_A3": 18.1, "largest_move_of_the_host_A": 0.22, "guest_Bader_charge_e": -0.77, "segregation_energy_eV": -0.43}}, {"form": "interstitial, 1.7 Å from the plane", "such_places_per_nm2": 3.86, "r²SCAN": {"nearest_site_of_the_clean_cell_A": 1.52, "guest_to_neighbours_A": {"Ta": [2.48, 2.52, 2.56, 2.63, 2.82, 2.91, 2.92, 2.96, 3.06]}, "guest_Voronoi_volume_A3": 16.1, "largest_move_of_the_host_A": 1.15, "guest_Bader_charge_e": -0.99, "segregation_energy_eV": -0.43}}, {"form": "in place of Ta, 3.2 Å from the plane", "such_places_per_nm2": 3.86, "r²SCAN": {"site_without_the_guest": {"neighbours": "10 Ta at a mean 2.91 Å", "Voronoi_volume_A3": 17.9}, "guest_off_that_site_A": 0.36, "guest_to_neighbours_A": {"Ta": [2.61, 2.62, 2.67, 2.7, 2.72, 2.8, 2.92, 3.04, 3.07, 3.12]}, "guest_Voronoi_volume_A3": 16.5, "largest_move_of_the_host_A": 0.45, "guest_Bader_charge_e": -0.96, "segregation_energy_eV": -0.3}}, {"form": "in place of Ta, on the plane (the tightest site)", "such_places_per_nm2": 3.86, "r²SCAN": {"site_without_the_guest": {"neighbours": "12 Ta at a mean 2.90 Å", "Voronoi_volume_A3": 16.9}, "guest_to_neighbours_A": {"Ta": [2.7, 2.7, 2.7, 2.73, 2.75, 2.82, 2.85, 2.85, 2.86, 2.87]}, "guest_Voronoi_volume_A3": 16.4, "largest_move_of_the_host_A": 0.49, "guest_Bader_charge_e": -0.89, "segregation_energy_eV": -0.14}}, {"form": "in place of Ta, 2.7 Å from the plane (the roomiest site)", "such_places_per_nm2": 3.86, "r²SCAN": {"site_without_the_guest": {"neighbours": "13 Ta at a mean 3.12 Å", "Voronoi_volume_A3": 20.4}, "guest_to_neighbours_A": {"Ta": [2.84, 2.84, 2.93, 2.94, 3.0, 3.0, 3.03, 3.12, 3.22, 3.24, 3.31, 3.4, 3.53, 3.53, 3.54]}, "guest_Voronoi_volume_A3": 19.9, "largest_move_of_the_host_A": 0.44, "guest_Bader_charge_e": -0.52, "segregation_energy_eV": 0.96}}], "lowest_form": {"segregation_energy_eV": {"r²SCAN": -0.81, "PBEsol": -0.83, "RPBE": -0.73}, "agreement": "The methods agree on the sign. In r²SCAN, PBEsol and RPBE the boundary binds the guest. They span 0.10 eV, or 12% of the largest."}, "cohesion": {"method": "The cell is parted at the weakest cut that was found for the clean boundary (others may be as weak) by 13 Å of vacuum, with a dipole correction, and relaxed. The change in the work of separation is the guest's energy on the faces less that in its lowest form at the boundary (Rice and Wang's measure), so a positive one strengthens it and a negative one embrittles it. This is ideal brittle parting, with no plasticity, and it matters only as far as the guest gathers there. r²SCAN relaxed 3 of the potential's forms on the faces. Some places that would also draw an added Ta atom out of the perfect crystal aren't counted for an added guest.", "lab_check": "This sort passed its lab check, of the sign of a guest's effect on cohesion in metals. Most of those measurements are loose, and the size of the change is unchecked.", "doubts": ["Some of these results are doubtful; see the notes after them."], "with_the_guest_in_its_lowest_form_on_or_just_under_either_face": {"form": "in place of Ta, 0.2 Å beneath the outermost plane of a face", "r²SCAN": {"site_without_the_guest": {"neighbours": "7 Ta at a mean 2.91 Å"}, "guest_to_neighbours_A": {"Ta": [2.57, 2.68, 2.7, 2.79, 2.82, 3.05]}, "largest_move_of_the_host_A": 0.12, "guest_Bader_charge_e": -0.71, "change_in_work_function_eV": 0.06, "segregation_energy_eV": -1.32}, "change_in_work_of_separation_eV_per_guest": {"r²SCAN": -0.51, "PBEsol": -0.41, "RPBE": -0.56}, "at_this_coverage": {"r²SCAN": {"J_m2": -0.08, "percent_of_the_clean_work": -1.8}}, "agreement": "The methods agree on the sign. In r²SCAN, PBEsol and RPBE it lowers the work of separation of the boundary. They span 0.15 eV, or 27% of the largest."}, "with_the_guest_left_where_that_cut_finds_it": "the same form", "notes_on_the_results": {"doubts": ["In r²SCAN, on the faces, the cell without the guest is magnetic, which may be an artefact."]}}, "structure": {"about": "The lowest form at the boundary, relaxed in r²SCAN, in Å, from the guest outwards. The boundary is normal to z.", "cell": [[9.914, 0.0, 0.0], [-3.305, 10.451, 0.0], [0.0, 0.0, 27.086]], "atoms": "Cu 0.00 0.00 0.00; Ta 0.55 -0.50 -2.48; Ta 1.77 1.11 1.61; Ta -2.52 0.44 0.70; Ta -1.67 -2.13 0.44; Ta -0.33 -0.69 2.66; Ta -1.26 2.11 -1.32; Ta 2.54 -1.15 -0.28; Ta 2.19 1.52 -1.27; Ta -0.63 2.58 1.35; Ta 1.03 -2.81 1.27; Ta -2.57 -0.63 -2.21; Ta 0.56 -3.38 -1.47; Ta 1.01 4.06 -0.37; Ta 3.22 -1.20 2.62; Ta 0.66 2.56 -3.46; Ta -0.18 2.01 3.89; Ta -1.08 -2.67 -3.47; Ta -3.48 -1.27 2.66; Ta -3.43 3.01 0.68; Ta -1.02 0.48 -4.50; Ta 3.98 -0.60 -2.45; Ta -4.40 1.39 -1.35; Ta -0.96 -4.78 0.62; Ta 4.62 0.92 1.43; Ta 2.31 -2.61 -3.49; Ta -1.50 -3.37 3.32; Ta -2.80 -3.88 -1.37; Ta 1.55 -0.09 4.77; Ta 1.59 4.00 2.63; Ta 2.30 0.49 -4.53; Ta -3.24 1.90 3.46; Ta -2.69 2.52 -3.58; Ta 3.77 3.55 -0.07; Ta -1.85 -0.14 4.84; Ta 1.48 -3.14 3.89; Ta -1.60 4.97 -0.09; Ta 3.22 1.95 3.79; Ta 3.85 -3.66 -1.25; Ta -0.99 4.76 -2.66; Ta 3.46 -4.12 1.69; Ta 5.45 -1.61 -0.08; Ta 2.36 4.61 -2.56; Ta 3.99 2.52 -3.43; Ta 0.65 -1.61 -5.57; Ta -2.21 4.77 2.65; Ta -4.30 0.42 -4.45; Ta -0.18 -2.16 5.84; Ta -2.65 -1.66 -5.51; Ta -4.07 4.45 -2.09; Ta 0.60 -4.72 -4.54; Ta -0.96 3.61 -5.61; Ta 1.54 3.05 5.86; Ta 4.87 -0.11 4.73; Ta 0.68 1.50 -6.63; Ta -1.82 3.06 5.85; Ta -0.11 0.95 6.89; Ta -0.13 5.11 4.76; Ta 4.88 -3.27 3.81; Ta 2.33 3.57 -5.57; Ta 3.96 -1.63 -5.56; Ta 3.20 -2.16 5.87; Ta -2.61 -4.80 -4.47; Ta -3.42 -2.24 5.77; Ta 5.62 -2.67 -3.41; Ta -5.18 4.02 2.72; Ta -2.67 1.45 -6.59; Ta 3.17 0.93 6.89; Ta -1.02 -3.77 -6.60; Ta 3.20 5.12 4.75; Ta 3.99 -4.71 -4.60; Ta -0.93 -0.65 -7.63; Ta 6.29 -4.25 1.40; Ta -3.43 0.91 6.85; Ta 3.96 1.48 -6.62; Ta -4.30 3.56 -5.55; Ta -3.51 5.11 4.94; Ta 2.32 -3.72 -6.64; Ta 2.31 -0.57 -7.73; Ta 1.53 -1.14 7.94; Ta -1.81 -1.19 7.92; Ta -5.09 2.97 5.78; Ta 1.55 -4.26 6.91; Ta -1.80 -4.30 6.89; Ta -4.32 -0.65 -7.62; Ta -0.12 4.08 7.93; Ta -0.91 2.53 -8.59; Ta 0.74 -2.68 -8.59; Ta 0.67 4.65 -7.74; Ta -2.58 4.58 -7.63; Ta -1.73 1.94 8.94; Ta 4.83 -1.15 7.94; Ta 1.51 2.01 9.04; Ta 2.29 2.51 -8.77; Ta 4.82 -4.30 6.88; Ta 5.63 -3.73 -6.64; Ta 3.17 4.07 7.95; Ta -2.63 -2.71 -8.74; Ta -0.08 -3.28 8.95; Ta -3.47 4.04 7.92; Ta -0.06 -0.10 9.91; Ta -2.60 0.32 -9.57; Ta 3.94 -2.71 -8.78; Ta -4.29 2.51 -8.75; Ta 3.17 -3.21 9.05; Ta -3.47 -3.29 8.95; Ta 0.43 0.54 -10.14; Ta 3.94 0.45 -9.70; Ta -5.12 1.94 8.94; Ta 3.14 -0.12 10.09; Ta -3.44 -0.12 10.06; Ta -5.96 4.57 -7.63; Ta -0.94 -4.91 -9.57; Ta -0.58 -2.39 -10.89; Ta 2.43 -1.60 -10.84; Ta -1.75 -2.31 10.88; Ta -1.72 5.13 9.91; Ta 2.08 -4.69 -10.13; Ta 1.48 5.10 10.09; Ta 0.78 3.62 -10.83; Ta -2.23 2.84 -10.89; Ta 1.26 -2.09 11.45; Ta -3.41 2.91 10.88; Ta 3.12 3.04 11.02; Ta -4.30 -1.67 -10.93; Ta -0.39 3.14 11.45; Ta 5.59 -4.78 -9.70; Ta 4.78 -2.18 11.02; Ta -1.40 0.23 12.20; Ta 1.61 1.00 12.15; Ta -2.04 -0.14 -12.12; Ta -5.10 5.11 10.07; Ta 2.54 1.43 -12.13; Ta -4.56 1.18 -11.85; Ta -2.91 -4.05 -11.85; Ta 0.66 -0.67 -12.88; Ta -5.95 3.56 -10.93; Ta -0.17 1.94 -12.89; Ta 0.25 -5.00 12.20; Ta 3.26 -4.22 12.14; Ta -5.13 0.94 12.25; Ta 4.19 -3.80 -12.13; Ta 1.49 -3.29 -12.89; Ta -3.47 -4.28 12.25; Ta -3.69 5.08 -12.12; Ta -0.99 4.55 -12.88; Ta -3.73 -1.44 13.17; Ta -1.21 -2.76 13.44; Ta 3.36 -1.19 13.44; Ta -2.86 2.47 13.44; Ta 1.71 4.04 13.44; Ta -5.39 3.79 13.17"}, "run_times": ["relaxations with the learned potential PET-MAD, which propose the guest's sites, 3 runs (128 to 152 atoms): 107 to 177 s each on 16 vCPUs (AMD EPYC, Intel Xeon).", "r²SCAN relaxation, 4 runs (128 to 129 atoms): 184 to 1,002 s each on 8 vCPUs (AMD EPYC, AMD EPYC 9755, Intel Xeon).", "r²SCAN single point, with a search for lower electronic states, in the DFT code, 3 runs (128 to 152 atoms): 1,025 to 5,004 s each on 16 vCPUs (AMD EPYC, AMD EPYC 9755, Intel Xeon).", "PBEsol stresses of the perfect crystal, for its lattice, in the DFT code (1 atoms): 38 s on 16 vCPUs (Intel Xeon).", "PBEsol single point, with a search for lower electronic states, in the DFT code, 2 runs (128 atoms): 233 to 394 s each on 16 vCPUs (AMD EPYC).", "RPBE stresses of the perfect crystal, for its lattice, in the DFT code (1 atoms): 9 s on 16 vCPUs (Intel Xeon).", "RPBE single point, with a search for lower electronic states, in the DFT code, 2 runs (128 atoms): 328 to 374 s each on 16 vCPUs (AMD EPYC, Intel Xeon 6975P-C).", "r²SCAN relaxation, in which at least one calculation stopped for want of memory, 13 runs: 372 to 607 s each on 8 vCPUs (AMD EPYC, AMD EPYC 9755, Intel Xeon).", "r²SCAN relaxation, 12 runs (152 to 153 atoms): 564 to 2,361 s each on 16 vCPUs (AMD EPYC, Intel Xeon, Intel Xeon 6975P-C, Intel Xeon Platinum 8488C).", "r²SCAN relaxation, 6 runs (152 to 153 atoms): 39 to 131 s each on one H100.", "r²SCAN single point, with a search for lower electronic states, in the DFT code, 11 runs (152 to 153 atoms): 74 to 274 s each on one H100.", "PBEsol single point, with a search for lower electronic states, in the DFT code, 4 runs (152 atoms): 35 to 64 s each on one H100.", "RPBE single point, with a search for lower electronic states, in the DFT code, 4 runs (152 atoms): 38 to 62 s each on one H100."]}